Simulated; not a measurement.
{"series": "Core-level shifts of the host's atoms around an interstitial guest in zinc-blende CdTe", "what_changes": "the guest and the charge, and with them at times the shape or the kind of site", "about": "These values are gathered from the members' own records, and the series may have further members that aren't given here. A pair of members is compared in the methods that have both. The methods disagree on it if two put it in opposite orders, each by more than any stated margin, and it's otherwise too close to tell if one is within that margin. Signs are counted likewise. A percentage is null where the mean size is within the margin. Agreement between methods doesn't show that they're right.", "quantities": [{"quantity": "the Te 3d shift of the defect's own Te, or else of the one whose bonds it changes most, or if our count of bonds finds none, of the one within 5.5 Å that has the largest initial-state shift, against its own site in the perfect crystal (or, if it's on none, the mean of the sites), in eV", "methods_and_checks": ["Each is a ΔSCF shift in VASP, with a whole core hole, on r²SCAN's structure in a cell of 216 sites, and is positive for a higher binding energy. A small v is a vacancy. This method missed its lab check: r²SCAN's shifts of hosts' atoms were a mean 56% off those measured for the same bonds at surfaces, at interfaces and in films, mostly too large at charged defects and too small at neutral ones, and its shifts of guests were 89% off. That of Si–H in silicon had the wrong sign, and no metal's line was checked."], "members": [{"member": "H_i(+1)", "note": "The Te is on or near a site of its own, 1.7 Å from the nearest part of the defect, and has 1 H at 1.67 Å and 3 Cd at 2.93 to 2.94 Å.", "r²SCAN": 1.3, "HSE06": 1.34, "PBEsol": 1.11}, {"member": "H_i(-1)", "note": "The Te is on or near a site of its own, 5.3 Å from the nearest part of the defect, and has 4 Cd at 2.80 to 3.33 Å.", "r²SCAN": -0.48, "HSE06": -0.49, "PBEsol": -0.44}], "agreement": {"margin": 0.1, "all methods": {"on_each_member's_sign": {"agree": 2, "disagree": 0}, "on_each_pair's_order": {"agree": 1, "disagree": 0}}, "HSE06 against r²SCAN": {"on_each_member's_sign": {"agree": 2, "disagree": 0}, "on_each_pair's_order": {"agree": 1, "disagree": 0}, "mean_difference": 0.015, "mean_absolute_difference_as_percent_of_the_mean_size": 2.8, "mean_absolute_difference_in_changes_between_members_as_percent_of_their_mean_size": 2.8}, "PBEsol against r²SCAN": {"on_each_member's_sign": {"agree": 2, "disagree": 0}, "on_each_pair's_order": {"agree": 1, "disagree": 0}, "mean_difference": -0.075, "mean_absolute_difference_as_percent_of_the_mean_size": 12.9, "mean_absolute_difference_in_changes_between_members_as_percent_of_their_mean_size": 12.9}}}, {"quantity": "the Cd 3d shift of the defect's own Cd, or else of the one whose bonds it changes most, or if our count of bonds finds none, of the one within 5.5 Å that has the largest initial-state shift, against its own site in the perfect crystal (or, if it's on none, the mean of the sites), in eV", "methods_and_checks": ["Each is a ΔSCF shift in VASP, with a whole core hole, on r²SCAN's structure in a cell of 216 sites, and is positive for a higher binding energy. A small v is a vacancy. This method missed its lab check: r²SCAN's shifts of hosts' atoms were a mean 56% off those measured for the same bonds at surfaces, at interfaces and in films, mostly too large at charged defects and too small at neutral ones, and its shifts of guests were 89% off. That of Si–H in silicon had the wrong sign, and no metal's line was checked."], "members": [{"member": "H_i(+1)", "note": "The Cd is on or near a site of its own, 2.4 Å from the nearest part of the defect, and has 3 Te at 2.77 Å.", "r²SCAN": 0.72, "HSE06": 0.74, "PBEsol": 0.67}, {"member": "H_i(-1)", "note": "The Cd is on or near a site of its own, 2.0 Å from the nearest part of the defect, and has 1 H at 1.95 Å, 4 Te at 2.84 to 3.33 Å and 1 Cd at 3.35 Å.", "r²SCAN": -0.63, "HSE06": -0.63, "PBEsol": -0.58}], "agreement": {"margin": 0.1, "all methods": {"on_each_member's_sign": {"agree": 2, "disagree": 0}, "on_each_pair's_order": {"agree": 1, "disagree": 0}}, "HSE06 against r²SCAN": {"on_each_member's_sign": {"agree": 2, "disagree": 0}, "on_each_pair's_order": {"agree": 1, "disagree": 0}, "mean_difference": 0.01, "mean_absolute_difference_as_percent_of_the_mean_size": 1.5, "mean_absolute_difference_in_changes_between_members_as_percent_of_their_mean_size": 1.5}, "PBEsol against r²SCAN": {"on_each_member's_sign": {"agree": 2, "disagree": 0}, "on_each_pair's_order": {"agree": 1, "disagree": 0}, "mean_difference": 0.0, "mean_absolute_difference_as_percent_of_the_mean_size": 7.4, "mean_absolute_difference_in_changes_between_members_as_percent_of_their_mean_size": 7.4}}}]}